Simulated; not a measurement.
{"step": "Mo(NH)(OH)Cl2* → Mo(OH)Cl2* + NH*", "face": "β-Mo₂N(001)", "method": "r²SCAN+rVV10 single points in two plane-wave PAW programs, our DFT code and VASP 6.6.1 (at 600 eV, mostly on its GW or hard potentials, with real-space projectors and from a rough start in RPBE), on a saddle and the minima on its two sides, as rev-vdW-DF2 made them from a learned potential's path. They share the slab of 108 atoms, the k-mesh and the smearing. Both values are without spin, so that they can be compared. rev-vdW-DF2 found no moment at the saddle, though r²SCAN may have a lower, magnetic state. The minima needn't be the lowest states of the reactants and products, and a star marks what is adsorbed. This tests the programs, and says nothing of the functional's own error.", "bonded": {"before": "Mo to 4 Mo; Cl to 1 Mo (×2); N to 1 Mo; O to 1 Mo", "top": "Mo to 4 Mo; Cl to 1 Mo (×2); N to 2 Mo; O to 1 Mo", "after": "Mo to 4 Mo; Cl to 1 Mo (×2); N to 4 Mo; O to 1 Mo"}, "top_above_the_minimum_before_it_eV": {"our DFT code": 1.438, "VASP": 1.436, "difference": "0.002 eV, 0.1% of their mean size"}, "top_above_the_minimum_after_it_eV": {"our DFT code": 1.048, "VASP": 1.051, "difference": "0.003 eV, 0.3% of their mean size"}, "run_times": ["r²SCAN+rVV10 single point on a slab in our DFT code, with a search for lower electronic states, 3 runs (115 atoms): 249 to 759 s each on 16 vCPUs (AMD EPYC, Intel Xeon)."]}